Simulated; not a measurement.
{"material": "Fd-3m PrPt₂(100) on P4/nmm BaHCl(001)", "family": "metals on semiconductors and insulators", "design": {"substrate": "BaHCl", "film": "PrPt2", "fit": 1}, "method": "One abrupt interface between two stoichiometric slabs in vacuum, at 0 K, with the film strained to the substrate. Indices are on the axes of each space group's standard setting. Each crystal was relaxed beforehand in r²SCAN+rVV10 in VASP. The learned potential PET-MAD ranked its faces and endings, and with D3 chose the arrangement, and but for magnetic metals and some other magnets set the film's thinning and inner displacements and each slab's far face, which DFT holds as they are. r²SCAN+rVV10 in our DFT code (PAW, 480 eV, dipole correction) relaxed up to 6 Å on each side of the interface, and the same atoms of each slab alone, for up to three pairs of endings. The values are those of the pair with the highest work of separation less the cost of its two cuts, which is the potential's less what the bare slabs gain in DFT. Band edges are those of the unstrained bulk crystals in HSE06, plus any spin–orbit shift from r²SCAN in VASP, lined up by the atoms' potentials in each slab's middle, and followed to the interface along any field there.", "check_against_measurements": {"summary": "The barriers were compared with published measurements on 249 pairs, whatever face was measured and with a pair's two barriers related by its measured gap, and were 0.45 eV off for electrons and 0.53 for holes (root mean square), with the largest misses on wide gaps. Their differences between two substrates under one metal beat predicting none, though for electrons only narrowly without the gaps of over 5 eV, but those between two metals on one substrate didn't: they were 0.44 eV off against 0.38, though 70% of those measured at 0.2 eV or more had the right sign. The works were compared with those of 62 pairs, mostly from liquid drops on ceramics or glass and then raised by 28% (the median by which the solid metals' calculated surface energies exceed their liquids' measured surface tensions), and were 0.76 J/m² too high on average, most of all on nitrides, SiC and diamond, and their differences were worse than predicting none (1.04 against 0.54 J/m²). The dipole is unchecked. Where two metals' barriers were calculated to differ by 0.65 eV or more, the measured difference was typically a third of that, so a ranking of metals is the calculation's, and may not hold in real contacts. The 25 electron barriers that were calculated at 0.6 eV or less, with 1.5 eV or more for holes, were 0.5 eV too low on average. About a fifth of the library was added after this comparison: most of its magnets, ordered alloys and semimetals, every crystal of over 24 atoms, and those with Pr, Nd or a noble gas. Eleven electron barriers with those metals, seven of them Cr's, were then 0.77 eV off, or 0.43 without Cr on BN, which was 2.2 eV too low. Three more were stopped unfinished.", "properties": {"electron barrier": {"bar": "missed, with an error in a change of substrate of 0.63 eV, against a bar of 0.40 and 1.31 for predicting no change", "least_change_taken_as_resolved": "0.65 eV"}, "hole barrier": {"bar": "missed, with an error in a change of substrate of 0.80 eV, against a bar of 0.40 and 1.71 for predicting no change", "least_change_taken_as_resolved": "0.8 eV"}}, "failed": {"a barrier's change between two metals on one substrate": "an error of 0.44 eV, against a bar of 0.40 and 0.38 for predicting no change", "work of separation": "an error in a change of 1.04 J/m², against a bar of 0.45 and 0.54 for predicting no change"}}, "known_limit": "Against measurements of liquid metals on crystals with a gap, this method's works of separation did worse than predicting no change. They are those of ideal, clean faces, and can be many times the measured ones, above all on diamond, SiC and nitrides.", "warnings": ["The 4f electrons of Pr are held in the core, as for a trivalent atom, by pslibrary's PAW files with an added f projector that was set by agreement with VASP.", "Nothing tests how far the two crystals would react in time, or whether this interface could be grown. Other faces, endings or oxygen contents can give very different values."], "caution": "Some of these results are doubtful; see the notes after them.", "substrate": {"formula": "BaHCl", "space_group": "P4/nmm", "lattice_lengths_A": [4.369, 4.369, 7.188], "face": "(001)", "cells_in_the_ending": 1, "outer_planes_before_relaxing": "Cl, Ba at 1.0 Å, H₂ at 2.5 Å", "on_the_relaxed_bare_face": "each element's outermost atom lies at a depth of 0.0 Å for Cl, 1.0 Å for Ba and 2.5 Å for H", "hse06_gap_eV": 4.43, "r2scan_rvv10_gap_without_spin_orbit_coupling_eV": 3.65, "spin_orbit_coupling_included": true, "bare_ionisation_energy_eV": 6.4, "bare_electron_affinity_eV": 1.97}, "film": {"formula": "PrPt2", "space_group": "Fd-3m", "lattice_lengths_A": [7.769, 7.769, 7.769], "face": "(100)", "cells_in_the_ending": 1, "outer_planes_before_relaxing": "Pr, Pt₂ at 1.0 Å, Pr at 1.9 Å, Pt₂ at 2.9 Å", "on_the_relaxed_bare_face": "each element's outermost atom lies at a depth of 0.0 Å for Pt and 0.4 Å for Pr", "note": "The lattice lengths are the unstrained crystal's, and the bare levels the strained film's.", "bare_work_function_eV": 3.05}, "fit": "5 cells of PrPt₂(100) on 8 of BaHCl(001), with [031] along [110], in 152.7 Å² and 234 atoms; the film is strained by +0.6% and +0.6% in the plane and −0.7% along its normal", "values": {"electron_barrier_eV": 1.17, "hole_barrier_eV": 3.26, "work_of_separation_J_per_m2": 0.6, "shortest_distance_across_A": 2.82, "interface_dipole_eV": -0.08}, "standard_errors": {}, "definitions": {"electron_barrier_eV": "The substrate's conduction edge less the Fermi level.", "hole_barrier_eV": "The Fermi level less the substrate's valence edge.", "work_of_separation_J_per_m2": "The energy to part the interface into two relaxed slabs, with the film still strained.", "shortest_distance_across_A": "The shortest distance between an atom of the substrate and one of the film.", "interface_dipole_eV": "How far joining raises the film's levels against the substrate's, from where a common vacuum level puts them."}, "search": ["the learned potential PET-MAD, with D3's dispersion, relaxed 30 placings of 3 pairs of endings, and has a work of separation of 0.66 J/m² for this one", "BaHCl ends, before relaxing and in one cell of its face, in Cl, Ba at 1.0 Å, H₂ at 2.5 Å", "PrPt₂ ends, before relaxing and in one cell of its face, in Pr, Pt₂ at 1.0 Å, Pr at 1.9 Å, Pt₂ at 2.9 Å", "the potential has no spin, and was given La in place of Pr"], "other_endings": ["in the same DFT with PrPt₂ ending in Pt₂, Pr at 1.0 Å, Pt₂ at 1.9 Å, Pr at 2.9 Å, which ranks 0.19 J/m² behind: electron barrier 1.62 eV, hole barrier 2.82 eV, dipole +0.67 eV and work of separation 0.62 J/m², with a bare work function of 4.25 eV for PrPt₂ and Pt–Cl nearest across (its joined cell's furthest atom, of Pr, moved 0.55 Å)", "in the same DFT with PrPt₂ ending in Pt, Pr at 1.0 Å, Pt₂ at 1.9 Å, Pr at 2.9 Å (the cut goes through a plane of Pt₂, and leaves it partly filled, with Pt), which ranks 0.29 J/m² behind: electron barrier 1.31 eV, hole barrier 3.12 eV, dipole +0.39 eV and work of separation 0.58 J/m², with a bare work function of 3.67 eV for PrPt₂ and Pt–Cl nearest across (its joined cell's furthest atom, of Cl, moved 0.60 Å)"], "bonding": "shortest distance across 2.82 Å (Pr–Cl, the film's atom first); contacts within 1.17 times their covalent radii and 0.7 Å of both atoms' shortest: Pr–Cl 5.2 per nm² at 2.82–3.38 Å, Pt–Ba 0.7 per nm² at 3.25 Å", "structure": {"cell_A": [[8.738, 8.738, 0.0], [-8.738, 8.738, 0.0], [0.0, 0.0, 46.08]], "symbols": "Cl Ba H H Ba Cl Cl Ba H H Ba Cl Cl Ba H H Ba Cl Cl Ba H H Ba Cl Cl Ba H H Ba Cl Cl Ba H H Ba Cl Cl Ba H H Ba Cl Cl Ba H H Ba Cl Cl Ba H H Ba Cl Cl Ba H H Ba Cl Cl Ba H H Ba Cl Cl Ba H H Ba Cl Cl Ba H H Ba Cl Cl Ba H H Ba Cl Cl Ba H H Ba Cl Cl Ba H H Ba Cl Cl Ba H H Ba Cl Cl Ba H H Ba Cl Cl Ba H H Ba Cl Cl Ba H H Ba Cl Cl Ba H H Ba Cl Cl Ba H H Ba Cl Cl Ba H H Ba Cl Cl Ba H H Ba Cl Pt Pt Pr Pt Pt Pr Pt Pt Pr Pt Pt Pr Pt Pt Pr Pt Pt Pr Pt Pt Pr Pt Pt Pr Pt Pt Pr Pt Pt Pr Pt Pt Pr Pt Pt Pr Pt Pt Pr Pt Pt Pr Pt Pt Pr Pt Pt Pr Pt Pt Pr Pt Pt Pr Pt Pt Pr Pt Pt Pr Pt Pt Pr Pt Pt Pr Pt Pt Pr Pt Pt Pr Pt Pt Pr Pt Pt Pr Pt Pt Pr Pt Pt Pr Pt Pt Pr Pt Pt Pr", "substrate_atoms": 144, "positions_from_the_learned_potential_A": [[-2.18, 4.37, 6.87], [-4.37, 6.55, 7.9], [4.37, 13.1, 9.4], [-2.19, 6.55, 9.4], [-2.19, 4.37, 10.89], [-4.37, 6.55, 11.88], [-2.18, 4.37, 14.08], [-4.37, 6.55, 15.08], [-4.37, 4.37, 16.57], [-2.18, 6.55, 16.57], [-2.18, 4.37, 18.07], [-4.37, 6.55, 19.07], [-2.18, 4.37, 21.27], [-4.39, 6.57, 22.27], [4.31, 13.14, 23.73], [-2.17, 6.59, 23.76], [-2.14, 4.3, 25.03], [-4.18, 6.47, 26.31], [-2.18, 8.74, 6.87], [-4.37, 10.92, 7.9], [-4.37, 8.73, 9.4], [-2.19, 10.92, 9.4], [-2.19, 8.74, 10.89], [-4.37, 10.92, 11.88], [-2.18, 8.74, 14.08], [-4.37, 10.92, 15.08], [-4.37, 8.74, 16.57], [-2.18, 10.92, 16.57], [-2.18, 8.74, 18.07], [-4.37, 10.92, 19.07], [-2.18, 8.74, 21.27], [-4.35, 10.91, 22.25], [-4.36, 8.74, 23.85], [-2.21, 10.9, 23.8], [-2.21, 8.74, 25.35], [-4.43, 11.06, 26.13], [-6.55, 8.74, 6.87], [0.0, 2.18, 7.9], [-0.0, 17.47, 9.4], [2.18, 2.18, 9.4], [-6.56, 8.74, 10.89], [0.0, 2.18, 11.88], [-6.55, 8.74, 14.08], [0.0, 2.18, 15.08], [0.0, 0.0, 16.57], [2.18, 2.18, 16.57], [-6.55, 8.74, 18.07], [0.0, 2.18, 19.07], [-6.55, 8.74, 21.27], [0.03, 2.15, 22.25], [-8.65, 8.71, 23.76], [-6.5, 10.87, 23.71], [-6.52, 8.81, 25.42], [0.06, 2.26, 25.94], [2.19, 4.37, 6.87], [0.0, 6.55, 7.9], [-0.0, 4.37, 9.4], [2.18, 6.55, 9.4], [2.18, 4.37, 10.89], [0.0, 6.55, 11.88], [2.18, 4.37, 14.08], [0.0, 6.55, 15.08], [0.0, 4.37, 16.57], [2.18, 6.55, 16.57], [2.18, 4.37, 18.07], [0.0, 6.55, 19.07], [2.18, 4.37, 21.27], [-0.02, 6.59, 22.19], [-0.0, 4.42, 23.6], [2.1, 6.58, 23.72], [2.14, 4.37, 25.05], [-0.22, 6.19, 26.51], [2.19, 8.74, 6.87], [0.0, 10.92, 7.9], [-0.0, 8.73, 9.4], [2.18, 10.92, 9.4], [2.18, 8.74, 10.89], [0.0, 10.92, 11.88], [2.18, 8.74, 14.08], [0.0, 10.92, 15.08], [0.0, 8.74, 16.57], [2.18, 10.92, 16.57], [2.18, 8.74, 18.07], [0.0, 10.92, 19.07], [2.18, 8.74, 21.27], [-0.01, 10.94, 22.29], [-0.05, 8.7, 23.84], [2.13, 10.94, 23.81], [2.15, 8.71, 25.29], [-0.09, 10.94, 26.17], [2.19, 13.11, 6.87], [0.0, 15.29, 7.9], [-0.0, 13.1, 9.4], [2.18, 15.29, 9.4], [2.18, 13.11, 10.89], [0.0, 15.29, 11.88], [2.18, 13.11, 14.08], [0.0, 15.29, 15.08], [0.0, 13.11, 16.57], [-6.55, 6.55, 16.57], [2.18, 13.11, 18.07], [0.0, 15.29, 19.07], [2.18, 13.11, 21.27], [0.05, 15.28, 22.29], [0.03, 13.09, 23.81], [-6.49, 6.56, 23.88], [2.22, 13.11, 25.42], [0.07, 15.28, 25.98], [-2.18, 13.11, 6.87], [4.37, 6.55, 7.9], [-4.37, 13.1, 9.4], [6.55, 6.55, 9.4], [-2.19, 13.11, 10.89], [4.37, 6.55, 11.88], [-2.18, 13.11, 14.08], [4.37, 6.55, 15.08], [4.37, 4.37, 16.57], [6.55, 6.55, 16.57], [-2.18, 13.11, 18.07], [4.37, 6.55, 19.07], [-2.18, 13.11, 21.27], [4.37, 6.57, 22.25], [-4.36, 13.1, 23.68], [-2.17, 15.27, 23.73], [-2.22, 13.15, 25.27], [4.3, 6.53, 25.97], [6.55, 8.74, 6.87], [4.37, 10.92, 7.9], [4.37, 8.73, 9.4], [6.55, 10.92, 9.4], [6.55, 8.74, 10.89], [4.37, 10.92, 11.88], [6.55, 8.74, 14.08], [4.37, 10.92, 15.08], [4.37, 8.74, 16.57], [-2.18, 2.18, 16.57], [6.55, 8.74, 18.07], [4.37, 10.92, 19.07], [6.55, 8.74, 21.27], [4.33, 10.92, 22.27], [4.35, 8.71, 23.72], [6.57, 10.87, 23.62], [6.61, 8.73, 25.18], [4.4, 10.94, 25.75], [4.87, 10.63, 39.21], [-2.95, 4.64, 39.2], [0.09, 5.02, 38.92], [-2.09, 2.82, 37.4], [0.51, 1.95, 37.39], [-2.54, 5.88, 36.56], [-0.35, 3.71, 35.52], [7.51, 9.81, 35.51], [5.33, 12.0, 34.55], [1.44, 4.58, 33.57], [-1.29, 5.53, 33.66], [-0.65, 2.86, 32.36], [4.9, 10.77, 31.63], [-2.97, 4.67, 31.72], [0.84, 4.77, 29.35], [-1.81, 3.4, 29.56], [0.4, 1.81, 29.67], [-2.5, 6.19, 28.81], [-7.37, 8.88, 39.21], [2.29, 2.9, 39.2], [-3.41, 12.01, 38.92], [-5.58, 9.81, 37.4], [-2.98, 8.94, 37.39], [2.71, 4.13, 36.56], [-3.85, 10.7, 35.52], [-4.73, 8.06, 35.51], [-6.9, 10.25, 34.55], [-2.05, 11.51, 33.63], [-4.76, 12.41, 33.56], [-4.19, 9.68, 32.35], [-7.47, 8.96, 31.72], [2.26, 2.8, 31.48], [-4.61, 11.67, 29.0], [-5.8, 9.31, 29.62], [-3.03, 9.11, 29.63], [4.23, 6.92, 28.94], [3.12, 5.38, 39.21], [4.04, 8.14, 39.2], [7.08, 8.52, 38.92], [4.9, 6.31, 37.4], [-1.23, 14.18, 37.39], [4.45, 9.38, 36.56], [6.64, 7.2, 35.52], [-2.98, 13.3, 35.51], [3.58, 6.75, 34.55], [-0.36, 16.79, 33.68], [5.73, 9.0, 33.69], [-2.73, 13.9, 32.0], [3.08, 5.33, 31.29], [4.06, 7.87, 31.74], [6.93, 8.61, 31.12], [7.1, 9.16, 28.44], [-2.44, 13.51, 28.97], [4.65, 10.54, 28.52], [-0.37, 12.37, 39.21], [0.55, 15.13, 39.2], [-5.16, 6.77, 38.92], [1.41, 13.3, 37.4], [4.01, 12.43, 37.39], [0.96, 16.37, 36.56], [3.15, 14.19, 35.52], [2.27, 11.55, 35.51], [0.09, 13.74, 34.55], [-3.91, 6.37, 33.59], [-6.49, 7.2, 33.58], [2.74, 12.88, 32.69], [-0.25, 12.36, 31.7], [0.32, 15.02, 31.7], [-5.46, 6.8, 30.7], [1.44, 13.1, 29.75], [4.05, 12.88, 29.75], [-0.11, 15.29, 28.84], [-2.12, 7.13, 39.21], [-1.2, 9.89, 39.2], [1.83, 10.27, 38.92], [-0.34, 8.06, 37.4], [2.26, 7.19, 37.39], [-0.79, 11.12, 36.56], [1.4, 8.95, 35.52], [0.52, 6.31, 35.51], [-1.66, 8.5, 34.55], [3.13, 9.78, 33.58], [0.53, 10.61, 33.62], [0.85, 7.19, 32.3], [-2.26, 7.27, 31.65], [-1.14, 9.76, 31.65], [2.01, 10.09, 30.84], [-0.32, 7.88, 29.75], [1.98, 8.58, 28.54], [-0.81, 11.1, 29.0]], "relaxed_positions_A": [[-2.18, 4.37, 6.87], [-4.37, 6.55, 7.9], [4.37, 13.1, 9.4], [-2.19, 6.55, 9.4], [-2.19, 4.37, 10.89], [-4.37, 6.55, 11.88], [-2.18, 4.37, 14.08], [-4.37, 6.55, 15.08], [-4.37, 4.37, 16.57], [-2.18, 6.55, 16.57], [-2.18, 4.37, 18.07], [-4.37, 6.55, 19.07], [-2.18, 4.37, 21.27], [-4.35, 6.54, 22.29], [4.34, 13.1, 23.77], [-2.15, 6.56, 23.79], [-2.14, 4.23, 25.15], [-4.13, 6.43, 26.34], [-2.18, 8.74, 6.87], [-4.37, 10.92, 7.9], [-4.37, 8.73, 9.4], [-2.19, 10.92, 9.4], [-2.19, 8.74, 10.89], [-4.37, 10.92, 11.88], [-2.18, 8.74, 14.08], [-4.37, 10.92, 15.08], [-4.37, 8.74, 16.57], [-2.18, 10.92, 16.57], [-2.18, 8.74, 18.07], [-4.37, 10.92, 19.07], [-2.18, 8.74, 21.27], [-4.34, 10.91, 22.23], [-4.32, 8.75, 23.84], [-2.19, 10.89, 23.8], [-2.2, 8.71, 25.35], [-4.33, 11.14, 26.3], [-6.55, 8.74, 6.87], [0.0, 2.18, 7.9], [-0.0, 17.47, 9.4], [2.18, 2.18, 9.4], [-6.56, 8.74, 10.89], [0.0, 2.18, 11.88], [-6.55, 8.74, 14.08], [0.0, 2.18, 15.08], [0.0, 0.0, 16.57], [2.18, 2.18, 16.57], [-6.55, 8.74, 18.07], [0.0, 2.18, 19.07], [-6.55, 8.74, 21.27], [0.04, 2.16, 22.29], [-8.6, 8.71, 23.72], [-6.43, 10.89, 23.73], [-6.44, 8.82, 25.37], [0.1, 2.2, 25.88], [2.19, 4.37, 6.87], [0.0, 6.55, 7.9], [-0.0, 4.37, 9.4], [2.18, 6.55, 9.4], [2.18, 4.37, 10.89], [0.0, 6.55, 11.88], [2.18, 4.37, 14.08], [0.0, 6.55, 15.08], [0.0, 4.37, 16.57], [2.18, 6.55, 16.57], [2.18, 4.37, 18.07], [0.0, 6.55, 19.07], [2.18, 4.37, 21.27], [-0.02, 6.56, 22.22], [0.01, 4.41, 23.67], [2.11, 6.58, 23.78], [2.19, 4.36, 25.15], [-0.16, 6.2, 26.5], [2.19, 8.74, 6.87], [0.0, 10.92, 7.9], [-0.0, 8.73, 9.4], [2.18, 10.92, 9.4], [2.18, 8.74, 10.89], [0.0, 10.92, 11.88], [2.18, 8.74, 14.08], [0.0, 10.92, 15.08], [0.0, 8.74, 16.57], [2.18, 10.92, 16.57], [2.18, 8.74, 18.07], [0.0, 10.92, 19.07], [2.18, 8.74, 21.27], [0.01, 10.91, 22.3], [-0.04, 8.67, 23.86], [2.12, 10.88, 23.84], [2.09, 8.64, 25.38], [-0.08, 10.92, 26.19], [2.19, 13.11, 6.87], [0.0, 15.29, 7.9], [-0.0, 13.1, 9.4], [2.18, 15.29, 9.4], [2.18, 13.11, 10.89], [0.0, 15.29, 11.88], [2.18, 13.11, 14.08], [0.0, 15.29, 15.08], [0.0, 13.11, 16.57], [-6.55, 6.55, 16.57], [2.18, 13.11, 18.07], [0.0, 15.29, 19.07], [2.18, 13.11, 21.27], [0.07, 15.28, 22.29], [0.07, 13.07, 23.79], [-6.43, 6.56, 23.86], [2.24, 13.1, 25.42], [0.1, 15.3, 25.94], [-2.18, 13.11, 6.87], [4.37, 6.55, 7.9], [-4.37, 13.1, 9.4], [6.55, 6.55, 9.4], [-2.19, 13.11, 10.89], [4.37, 6.55, 11.88], [-2.18, 13.11, 14.08], [4.37, 6.55, 15.08], [4.37, 4.37, 16.57], [6.55, 6.55, 16.57], [-2.18, 13.11, 18.07], [4.37, 6.55, 19.07], [-2.18, 13.11, 21.27], [4.36, 6.56, 22.26], [-4.34, 13.1, 23.71], [-2.15, 15.26, 23.69], [-2.16, 13.14, 25.2], [4.4, 6.55, 26.0], [6.55, 8.74, 6.87], [4.37, 10.92, 7.9], [4.37, 8.73, 9.4], [6.55, 10.92, 9.4], [6.55, 8.74, 10.89], [4.37, 10.92, 11.88], [6.55, 8.74, 14.08], [4.37, 10.92, 15.08], [4.37, 8.74, 16.57], [-2.18, 2.18, 16.57], [6.55, 8.74, 18.07], [4.37, 10.92, 19.07], [6.55, 8.74, 21.27], [4.32, 10.9, 22.29], [4.27, 8.7, 23.75], [6.54, 10.89, 23.64], [6.61, 8.73, 25.12], [4.32, 10.84, 25.93], [4.7, 10.7, 39.1], [-3.12, 4.72, 39.09], [-0.09, 5.1, 38.81], [-2.26, 2.89, 37.29], [0.34, 2.02, 37.28], [-2.71, 5.96, 36.45], [-0.52, 3.78, 35.41], [7.34, 9.88, 35.4], [5.16, 12.07, 34.44], [1.27, 4.67, 33.47], [-1.43, 5.59, 33.53], [-0.8, 2.9, 32.29], [4.79, 10.84, 31.62], [-3.17, 4.74, 31.63], [0.88, 4.92, 29.37], [-2.02, 3.31, 29.59], [0.31, 1.93, 29.65], [-2.56, 6.1, 28.87], [-7.54, 8.95, 39.1], [2.12, 2.97, 39.09], [-3.58, 12.09, 38.81], [-5.76, 9.88, 37.29], [-3.15, 9.01, 37.28], [2.54, 4.21, 36.45], [-4.02, 10.77, 35.41], [-4.9, 8.14, 35.4], [-7.07, 10.32, 34.44], [-2.22, 11.58, 33.54], [-4.9, 12.49, 33.44], [-4.38, 9.67, 32.34], [-7.57, 9.06, 31.66], [2.19, 2.91, 31.41], [-4.45, 11.77, 29.18], [-5.99, 9.39, 29.51], [-3.17, 9.15, 29.65], [4.65, 6.54, 28.89], [2.95, 5.46, 39.1], [3.87, 8.22, 39.09], [6.91, 8.59, 38.81], [4.73, 6.39, 37.29], [-1.4, 14.26, 37.28], [4.28, 9.45, 36.45], [6.47, 7.28, 35.41], [-3.15, 13.38, 35.4], [3.41, 6.83, 34.44], [-0.51, 16.86, 33.59], [5.58, 9.01, 33.57], [-2.83, 14.34, 32.31], [3.03, 5.52, 31.36], [4.04, 8.13, 31.47], [6.9, 8.71, 30.95], [7.1, 9.45, 28.26], [-1.66, 13.87, 29.62], [4.45, 10.21, 28.68], [-0.55, 12.45, 39.1], [0.37, 15.21, 39.09], [-5.33, 6.85, 38.81], [1.24, 13.38, 37.29], [3.84, 12.51, 37.28], [0.79, 16.44, 36.45], [2.97, 14.27, 35.41], [2.09, 11.63, 35.4], [-0.08, 13.82, 34.44], [-4.05, 6.44, 33.52], [-6.65, 7.23, 33.48], [2.54, 13.0, 32.57], [-0.47, 12.44, 31.65], [0.2, 15.14, 31.55], [-5.5, 6.86, 30.62], [1.26, 13.29, 29.69], [3.83, 12.77, 29.71], [0.23, 15.94, 28.68], [-2.29, 7.21, 39.1], [-1.37, 9.96, 39.09], [1.66, 10.34, 38.81], [-0.51, 8.13, 37.29], [2.09, 7.27, 37.28], [-0.96, 11.2, 36.45], [1.23, 9.03, 35.41], [0.35, 6.39, 35.4], [-1.83, 8.58, 34.44], [2.98, 9.84, 33.5], [0.39, 10.71, 33.53], [0.72, 7.42, 32.32], [-2.39, 7.33, 31.6], [-1.31, 9.83, 31.62], [1.8, 10.34, 30.82], [-0.49, 7.98, 29.69], [2.14, 7.87, 29.48], [-0.91, 11.09, 28.94]], "largest_force_eV_per_A": 0.069}, "notes_on_the_results": {"warnings": ["The joined cell has rearranged, moving an atom of Pt in PrPt₂ by 4.1 Å, and another search could end elsewhere.", "Alone, the slab of PrPt₂ has rearranged, moving an atom of Pr by 3.4 Å, much as in the joined cell. Its bare levels are that slab's, and the work is measured against it."]}, "run_times": ["structure search with the learned potential PET-MAD and D3 (234 atoms): 546 s on 16 vCPUs (AMD EPYC).", "r²SCAN+rVV10 potentials and edges of a bulk crystal in our DFT code (6 atoms): 5 s on 16 vCPUs (AMD EPYC).", "HSE06 band edges of a bulk crystal in our DFT code (6 atoms): 6 s on 16 vCPUs (AMD EPYC).", "r²SCAN+rVV10 relaxation of a slab in our DFT code, 7 runs (90 to 234 atoms): 65 to 2,055 s each on 16 vCPUs (AMD EPYC).", "r²SCAN+rVV10 single point of a slab in our DFT code, 3 runs (234 atoms): 580 to 807 s each on 60 vCPUs (Intel Xeon).", "r²SCAN+rVV10 single point of a slab in our DFT code, 4 runs (90 to 144 atoms): 289 to 493 s each on 16 vCPUs (AMD EPYC, Intel Xeon)."]}